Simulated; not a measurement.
{"formula": "FrLiF2", "space_group": "C2/c", "property": "orbital make-up of the electronic states", "method": {"name": "r²SCAN, with Löwdin's projections of the states", "program": "our DFT code", "known_error": "In our tests on 61 crystals, our DFT code and VASP agreed within 0.05 eV on a centre and 1 point on a share nine times in ten, but another choice of orbitals often changes a share by 10 to 60% of itself, and typically moves a centre by 0.1 eV, or by 0.3 for an early metal's d and 0.7 for a metal's p."}, "notes": ["Our DFT code projects the states on free atoms' orbitals, made orthogonal by Löwdin's method, and our own script averages over energy, so counts and shares are approximate.", "A shell's centre is the mean energy of the middle 80% of its filled states, over all its element's atoms, and its marks are the means around their 10% and 90% points. Its count includes its share of the bonds, so a formally empty shell has one too.", "What a shell has below the lowest energy that is counted, as in the 2s bands of N, O and F, is left out, so its count can be short.", "Energies are from the valence-band top, and states are counted down to −12 eV. A shell may have gaps between its marks, so its centre is a mean and needn't be a level. Weight in a distant band can pull a mark far out, and the centre too.", "The shares of the highest filled and the lowest empty state are means over any states that are degenerate with them. Those within 0.3 eV can differ, since a flatter band nearby can outweigh that state.", "The values leave out spin–orbit coupling.", "The remaining notes are on the crystal's structure and ground state.", "Nearly all the compounds of Fr from which the hull is built are copies of like elements' compounds, so a missing competing phase is likelier than usual.", "The gap of a halide in r²SCAN is typically 25 to 35% too narrow, by our tests.", "With spin–orbit coupling a gap in r²SCAN is usually too narrow, so it needn't be nearer the real one than the gap without."], "caution": "Some of these results are doubtful; see the notes after them.", "values": {"filled_shells": {"F 2p": {"electrons_per_atom": 5.9, "centre_eV": -0.65, "lower_mark_eV": -1.5, "upper_mark_eV": -0.2}}, "shares_within_0.3_eV_of_the_valence_band_top_percent": {"F 2p": 95, "the rest": 5}, "shares_within_0.3_eV_of_the_conduction_band_bottom_percent": {"F 2p": 1, "the rest": 99}, "shares_of_the_highest_filled_state_percent": {"F 2p": 92, "the rest": 8}, "shares_of_the_lowest_empty_state_percent": {"the rest": 100}}, "structure": {"cell": {"a": 6.103, "b": 11.933, "c": 8.248, "beta": 91.46}, "sites": [["Fr", "8f", 0.2455, 0.093, 0.4301], ["Li", "8f", 0.2487, 0.2031, 0.8616], ["F", "4e", 0, 0.3269, 0.25], ["F", "4e", 0, 0.8448, 0.25], ["F", "8f", 0.2401, 0.3551, 0.928]], "relaxed_in": "r²SCAN", "starting_structure": "a guess, made by putting other elements into another crystal's structure, with its cell estimated from like compounds, by learned potentials and a fit to DFT's volumes"}, "ground_state": {"method": "r²SCAN", "program": "our DFT code", "energy_above_hull_meV_per_atom": 0, "magnetic_order": "none"}, "notes_on_the_results": {"notes": ["The rest of the states lies in shells that aren't named, such as most elements' outer s, or in no orbital, as between the atoms. At the conduction-band bottom it is so large that the named shells are a poor description. Most metals' empty p shells aren't projected on, so their neighbours' counts and shares take in part of that weight."]}, "run_times": {"this_property": ["Our DFT code, r²SCAN single point with density of states (16 atoms, 75 k-points, 700-point k-mesh for the density of states): 52 s on 16 vCPUs (Intel Xeon)."]}}